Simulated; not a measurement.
{"formula": "Ni6GeSe2", "space_group": "I4mm", "property": "plasma frequency and Fermi velocity", "method": {"name": "r²SCAN", "program": "The DFT code and BoltzTraP2 26.3.1", "known_error": "In our tests on 28 metals, its plasma frequencies missed the measured ones by 13% in the median and were mostly too high, most of all in the magnets Fe and FeSn, at 1.7 and 2.6 times the measured."}, "notes": ["BoltzTraP2 interpolated the bands from 1926 irreducible k-points. The sums over the Fermi surface are at 300 K, without spin–orbit coupling. The plasma frequency is Drude's, unscreened. All electrons are taken to have one mean free path λ, which isn't calculated. Correlations that make electrons heavier are left out.", "These are the figures of the magnetic order that is given, and can change much with that order."], "caution": "The crystal's structure or ground state is in some doubt; see the notes after the results.", "structure": {"cell": {"a": 3.584, "c": 18.338}, "sites": [["Ni", "2a", 0, 0, 0], ["Ni", "2a", 0, 0, 0.2989], ["Ni", "4b", 0, 0.5, 0.0944], ["Ni", "4b", 0, 0.5, 0.405], ["Ge", "2a", 0, 0, 0.4984], ["Se", "2a", 0, 0, 0.1742], ["Se", "2a", 0, 0, 0.8169]], "relaxed_in": "r²SCAN", "starting_structure": "a guess, made by putting other elements into a known structure and scaling its cell"}, "values": {"plasma_frequency_eV": 2.33, "rms_fermi_velocity_1e5_m_per_s": 2.6, "resistivity_times_mean_free_path_1e-16_ohm_m2": 25.8, "lowest_plasma_frequency_eV": 0.95, "highest_plasma_frequency_eV": 2.77, "resistivity_times_mean_free_path_along_best_axis_1e-16_ohm_m2": 18.5, "resistivity_times_mean_free_path_along_worst_axis_1e-16_ohm_m2": 124, "spin_polarisation_of_current_percent": 7}, "ground_state": {"method": "r²SCAN", "program": "dft", "energy_above_hull_meV_per_atom": 53, "magnetic_order": "ferrimagnetic", "kind_of_order_is_decided_in_this_method": false}, "notes_on_the_results": {"notes": ["The plasma frequency is 2.77 eV in the ab plane and 0.95 along c, with a root mean square of 2.33.", "The resistivity times λ is 18.5 × 10⁻¹⁶ Ω m² in the ab plane and 124 along c, with a harmonic mean of 25.8.", "The mean plasma frequency is 1.71 eV for the majority spin and 1.59 eV for the minority spin, which add in squares. In these sums the two spins have 0.24 and 0.16 states per eV and atom, with root-mean-square velocities of 2.46 and 2.79 × 10⁵ m/s. With one relaxation time, the current's spin polarisation is 7%, in favour of the majority spin.", "The remaining notes are on the crystal's structure and ground state.", "The magnetic order is undecided, since the lowest states are too close to rank with confidence. DFT often gives a metal weak moments that the real one lacks, so this one's may not be real."]}, "run_times": {"this_property": ["r²SCAN single point with band energies, 14 runs (18 atoms, 400 k-points, spin-polarised): from 1.9 min (bands at 112 k-points) to 5.3 min (bands at 321 k-points) on 16 vCPUs (AMD EPYC), summing to 43 min.", "BoltzTraP2, band interpolation and Boltzmann transport, 4 runs (18 atoms, 20 bands): from 5 s (112 irreducible k-points) to 24 s (1,926 irreducible k-points) on 4 vCPUs (AMD EPYC), summing to 42 s.", "Together these used 12 vCPU-hours."]}}